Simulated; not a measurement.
{"material": "P-3m1 ZrSe₂(0001) on F-43m YPtSb(110)", "family": "junctions of semiconductors and insulators", "design": {"substrate": "YPtSb", "film": "ZrSe2", "fit": 1}, "method": "One abrupt interface between two stoichiometric slabs in vacuum, at 0 K, with the film strained to the substrate. Indices are on the axes of each space group's standard setting. Each crystal was relaxed beforehand in r²SCAN+rVV10 in VASP. The learned potential PET-MAD ranked its faces and endings, and with D3 chose the arrangement, and but for magnetic metals and some other magnets set the film's thinning and inner displacements and each slab's far face, which DFT holds as they are. r²SCAN+rVV10 in our DFT code (PAW, 480 eV, dipole correction) relaxed up to 6 Å on each side of the interface, and the same atoms of each slab alone, for up to three pairs of endings. The values are those of the pair with the highest work of separation less the cost of its two cuts, which is the potential's less what the bare slabs gain in DFT. Band edges are those of the unstrained bulk crystals in HSE06, plus any spin–orbit shift from r²SCAN in VASP, lined up by the atoms' potentials in each slab's middle, and followed to the interface along any field there.", "check_against_measurements": {"summary": "The valence offsets were compared with published measurements on 103 pairs, whatever face was measured, and the conduction offsets on 40, many of them derived from measured gaps. They were 0.91 and 0.93 eV off (root mean square). Half of the valence offsets were within 0.38 eV, but 19 missed by over 1 eV, and the worst by 3.9 eV. Sorted afterwards, those with a face that is said to be made neutral by a partly filled plane, or with a warning of a field, did no better than predicting no change, and those with a gap of over 6 eV were about 1.2 eV off. The work and the dipole are unchecked. About a fifth of the library was added after this comparison: most of its magnets, ordered alloys and semimetals, every crystal of over 24 atoms, and those with Pr, Nd or a noble gas.", "properties": {"valence offset": {"bar": "missed, with a mean error in a change of 0.92 eV, against a bar of 0.35 and 1.76 for predicting no change", "least_change_taken_as_resolved": "0.95 eV"}, "conduction offset": {"bar": "missed, with a mean error in a change of 0.70 eV, against a bar of 0.35 and 1.42 for predicting no change", "least_change_taken_as_resolved": "0.95 eV"}}}, "known_limit": "Our DFT code often warns that a k-mesh, which is shifted off Γ, lacks the crystal's symmetry. For 107 bulk crystals with that warning, the HSE06 gaps were within 0.1 eV of VASP's. Its effect on the slabs is untested.", "warnings": ["Nothing tests how far the two crystals would react in time, or whether this interface could be grown. Other faces, endings or oxygen contents can give very different values."], "caution": "Some of these results are doubtful; see the notes after them.", "substrate": {"formula": "YPtSb", "space_group": "F-43m", "lattice_lengths_A": [6.566, 6.566, 6.566], "face": "(110)", "cells_in_the_ending": 1, "outer_planes_before_relaxing": "YPtSb, YPtSb at 2.3 Å", "on_the_relaxed_bare_face": "each element's outermost atom lies at a depth of 0.0 Å for Sb, 0.1 Å for Y and 0.3 Å for Pt", "hse06_gap_eV": 0.64, "r2scan_rvv10_gap_without_spin_orbit_coupling_eV": 0.53, "spin_orbit_coupling_included": true, "bare_ionisation_energy_eV": 3.64, "bare_electron_affinity_eV": 3.0}, "film": {"formula": "ZrSe2", "space_group": "P-3m1", "lattice_lengths_A": [3.796, 3.796, 6.192], "face": "(0001)", "cells_in_the_ending": 1, "outer_planes_before_relaxing": "Se, Zr at 1.6 Å", "on_the_relaxed_bare_face": "each element's outermost atom lies at a depth of 0.0 Å for Se and 1.6 Å for Zr", "note": "The lattice lengths are the unstrained crystal's, and the bare levels the strained film's.", "hse06_gap_eV": 0.85, "r2scan_rvv10_gap_without_spin_orbit_coupling_eV": 0.6, "spin_orbit_coupling_included": true, "bare_ionisation_energy_eV": 5.91, "bare_electron_affinity_eV": 5.06}, "fit": "10 cells of ZrSe₂(0001) on 4 of YPtSb(110), with [1-100] along [001], in 121.9 Å² and 240 atoms; the film is strained by −0.1% and −2.2% in the plane and +2.2% along its normal", "values": {"valence_offset_eV": -0.75, "conduction_offset_eV": -0.55, "work_of_separation_J_per_m2": 0.86, "shortest_distance_across_A": 2.63, "interface_dipole_eV": 1.51, "alignment": "staggered (type II), with the lower conduction edge in ZrSe₂ and the higher valence edge in YPtSb"}, "standard_errors": {"valence_offset_eV": 0.2, "conduction_offset_eV": 0.2, "interface_dipole_eV": 0.2}, "definitions": {"valence_offset_eV": "The film's valence edge less the substrate's.", "conduction_offset_eV": "The film's conduction edge less the substrate's.", "work_of_separation_J_per_m2": "The energy to part the interface into two relaxed slabs, with the film still strained.", "shortest_distance_across_A": "The shortest distance between an atom of the substrate and one of the film.", "interface_dipole_eV": "How far joining raises the film's levels against the substrate's, from where a common vacuum level puts them.", "standard_errors": "Rough allowances for tied endings, a field in a slab, charge in r²SCAN's bands or a semimetal's gap on the k-mesh. They aren't statistical, and leave out the method's own error."}, "search": ["the learned potential PET-MAD, with D3's dispersion, relaxed 32 placings, and has a work of separation of 0.99 J/m² for this one", "YPtSb ends, before relaxing and in one cell of its face, in YPtSb, YPtSb at 2.3 Å", "ZrSe₂ ends, before relaxing and in one cell of its face, in Se, Zr at 1.6 Å"], "other_endings": [], "bonding": "shortest distance across 2.63 Å (Se–Pt, the film's atom first); contacts within 1.17 times their covalent radii and 0.7 Å of both atoms' shortest: Se–Pt 2.5 per nm² at 2.63–2.79 Å, Se–Y 7.4 per nm² at 2.94–3.63 Å", "structure": {"cell_A": [[0.0, 6.566, 0.0], [-18.57, 0.0, 0.0], [0.0, 0.0, 60.48]], "symbols": "Y Pt Sb Y Pt Sb Y Pt Sb Y Pt Sb Y Pt Sb Y Pt Sb Y Pt Sb Y Pt Sb Y Pt Sb Y Pt Sb Y Pt Sb Y Pt Sb Y Pt Sb Y Pt Sb Y Pt Sb Y Pt Sb Y Pt Sb Y Pt Sb Y Pt Sb Y Pt Sb Y Pt Sb Y Pt Sb Y Pt Sb Y Pt Sb Y Pt Sb Y Pt Sb Y Pt Sb Y Pt Sb Y Pt Sb Y Pt Sb Y Pt Sb Y Pt Sb Y Pt Sb Y Pt Sb Y Pt Sb Y Pt Sb Y Pt Sb Y Pt Sb Y Pt Sb Y Pt Sb Se Zr Se Se Zr Se Se Zr Se Se Zr Se Se Zr Se Se Zr Se Se Zr Se Se Zr Se Se Zr Se Se Zr Se Se Zr Se Se Zr Se Se Zr Se Se Zr Se Se Zr Se Se Zr Se Se Zr Se Se Zr Se Se Zr Se Se Zr Se Se Zr Se Se Zr Se Se Zr Se Se Zr Se Se Zr Se Se Zr Se Se Zr Se Se Zr Se Se Zr Se Se Zr Se Se Zr Se Se Zr Se Se Zr Se Se Zr Se Se Zr Se Se Zr Se Se Zr Se Se Zr Se Se Zr Se Se Zr Se", "substrate_atoms": 120, "positions_from_the_learned_potential_A": [[-11.6, 3.27, 7.63], [-13.93, 4.96, 7.83], [-11.61, 6.56, 7.53], [-13.93, 0.02, 9.95], [-11.61, 1.68, 9.93], [-13.93, 3.27, 9.96], [-11.61, 3.28, 12.27], [-13.93, 4.92, 12.27], [-11.61, 0.0, 12.27], [-13.93, 6.57, 14.59], [-11.61, 1.64, 14.59], [-13.93, 3.28, 14.59], [-11.61, 3.28, 16.91], [-13.93, 4.92, 16.91], [-11.61, 0.0, 16.91], [-13.93, 0.0, 19.24], [-11.61, 1.64, 19.24], [-13.93, 3.28, 19.24], [-11.61, 3.28, 21.56], [-13.93, 4.92, 21.56], [-11.61, 6.57, 21.56], [-13.93, 0.0, 23.88], [-11.61, 1.64, 23.88], [-13.93, 3.28, 23.88], [-11.6, 3.32, 26.13], [-13.93, 5.0, 26.24], [-11.6, 0.0, 26.22], [-13.91, 6.44, 28.74], [-11.6, 1.57, 28.39], [-13.91, 3.13, 28.26], [-6.96, 3.27, 7.63], [-9.28, 4.96, 7.83], [-6.96, 6.56, 7.53], [-9.28, 0.02, 9.95], [-6.97, 1.68, 9.93], [-9.29, 3.27, 9.96], [-6.96, 3.28, 12.27], [-9.28, 4.92, 12.27], [-6.96, 0.0, 12.27], [-9.28, 6.57, 14.59], [-6.96, 1.64, 14.59], [-9.28, 3.28, 14.59], [-6.96, 3.28, 16.91], [-9.28, 4.92, 16.91], [-6.96, 0.0, 16.91], [-9.28, 0.0, 19.24], [-6.96, 1.64, 19.24], [-9.28, 3.28, 19.24], [-6.96, 3.28, 21.56], [-9.28, 4.92, 21.56], [-6.96, 6.57, 21.56], [-9.28, 0.0, 23.88], [-6.96, 1.64, 23.88], [-9.28, 3.28, 23.88], [-6.95, 3.3, 26.16], [-9.28, 5.0, 26.24], [-6.95, 6.55, 26.24], [-9.3, 6.44, 28.73], [-6.99, 1.58, 28.39], [-9.3, 3.13, 28.26], [-2.32, 3.27, 7.63], [-4.64, 4.96, 7.83], [-2.32, 6.56, 7.53], [-4.64, 0.02, 9.95], [-2.32, 1.68, 9.93], [-4.64, 3.27, 9.96], [-2.32, 3.28, 12.27], [-4.64, 4.92, 12.27], [-2.32, 0.0, 12.27], [-4.64, 6.57, 14.59], [-2.32, 1.64, 14.59], [-4.64, 3.28, 14.59], [-2.32, 3.28, 16.91], [-4.64, 4.92, 16.91], [-2.32, 0.0, 16.91], [-4.64, 0.0, 19.24], [-2.32, 1.64, 19.24], [-4.64, 3.28, 19.24], [-2.32, 3.28, 21.56], [-4.64, 4.92, 21.56], [-2.32, 6.57, 21.56], [-4.64, 0.0, 23.88], [-2.32, 1.64, 23.88], [-4.64, 3.28, 23.88], [-2.32, 3.3, 26.15], [-4.65, 4.98, 26.27], [-2.32, 6.51, 26.23], [-4.67, 6.41, 28.81], [-2.32, 1.62, 28.27], [-4.64, 3.14, 28.37], [-16.25, 3.27, 7.63], [-18.57, 4.96, 7.83], [-16.25, 6.56, 7.53], [-18.57, 0.02, 9.95], [-16.25, 1.68, 9.93], [-0.0, 3.27, 9.96], [-16.25, 3.28, 12.27], [0.0, 4.92, 12.27], [-16.25, 0.0, 12.27], [0.0, 6.57, 14.59], [-16.25, 1.64, 14.59], [0.0, 3.28, 14.59], [-16.25, 3.28, 16.91], [0.0, 4.92, 16.91], [-16.25, 0.0, 16.91], [0.0, 0.0, 19.24], [-16.25, 1.64, 19.24], [0.0, 3.28, 19.24], [-16.25, 3.28, 21.56], [0.0, 4.92, 21.56], [-16.25, 6.57, 21.56], [0.0, 0.0, 23.88], [-16.25, 1.64, 23.88], [0.0, 3.28, 23.88], [-16.26, 3.3, 26.16], [-18.56, 4.98, 26.27], [-16.26, 6.55, 26.24], [-18.53, 6.41, 28.8], [-16.22, 1.58, 28.39], [-18.56, 3.15, 28.37], [-15.34, 5.76, 52.95], [-13.49, 0.31, 51.37], [-13.48, 4.68, 49.79], [-15.33, 5.8, 46.8], [-13.48, 0.33, 45.21], [-13.48, 4.72, 43.62], [-15.33, 5.8, 40.47], [-13.48, 0.33, 38.88], [-13.48, 4.72, 37.29], [-15.29, 5.84, 34.29], [-13.51, 0.41, 32.67], [-13.49, 4.76, 31.07], [-0.48, 5.76, 52.95], [-17.2, 0.31, 51.37], [-17.19, 4.68, 49.79], [-0.48, 5.8, 46.8], [-17.19, 0.33, 45.21], [-17.19, 4.72, 43.62], [-0.48, 5.8, 40.47], [-17.19, 0.33, 38.88], [-17.19, 4.72, 37.29], [-0.45, 5.8, 34.42], [-17.21, 0.35, 32.83], [-17.24, 4.8, 31.09], [-17.19, 2.48, 52.95], [-15.34, 3.59, 51.37], [-15.34, 1.4, 49.79], [-17.19, 2.51, 46.8], [-15.33, 3.62, 45.21], [-15.33, 1.44, 43.62], [-17.19, 2.51, 40.47], [-15.33, 3.62, 38.88], [-15.33, 1.44, 37.29], [-17.17, 2.58, 34.31], [-15.4, 3.7, 32.7], [-15.47, 1.46, 31.0], [-4.2, 5.76, 52.95], [-2.34, 0.31, 51.37], [-2.34, 4.68, 49.79], [-4.19, 5.8, 46.8], [-2.33, 0.33, 45.21], [-2.33, 4.72, 43.62], [-4.19, 5.8, 40.47], [-2.33, 0.33, 38.88], [-2.33, 4.72, 37.29], [-4.23, 5.8, 34.43], [-2.34, 0.32, 32.93], [-2.34, 4.8, 31.13], [-2.34, 2.48, 52.95], [-0.49, 3.59, 51.37], [-0.48, 1.4, 49.79], [-2.33, 2.51, 46.8], [-0.48, 3.62, 45.21], [-0.48, 1.44, 43.62], [-2.33, 2.51, 40.47], [-0.48, 3.62, 38.88], [-0.48, 1.44, 37.29], [-2.34, 2.57, 34.38], [-0.52, 3.68, 32.81], [-0.55, 1.46, 31.24], [-7.91, 5.76, 52.95], [-6.06, 0.31, 51.37], [-6.05, 4.68, 49.79], [-7.9, 5.8, 46.8], [-6.05, 0.33, 45.21], [-6.05, 4.72, 43.62], [-7.9, 5.8, 40.47], [-6.05, 0.33, 38.88], [-6.05, 4.72, 37.29], [-7.96, 5.84, 34.3], [-6.04, 0.36, 32.84], [-6.01, 4.81, 31.09], [-6.05, 2.48, 52.95], [-4.2, 3.59, 51.37], [-4.2, 1.4, 49.79], [-6.05, 2.51, 46.8], [-4.19, 3.62, 45.21], [-4.19, 1.44, 43.62], [-6.05, 2.51, 40.47], [-4.19, 3.62, 38.88], [-4.19, 1.44, 37.29], [-6.08, 2.58, 34.32], [-4.17, 3.68, 32.81], [-4.14, 1.46, 31.25], [-11.62, 5.76, 52.95], [-9.77, 0.31, 51.37], [-9.77, 4.68, 49.79], [-11.62, 5.8, 46.8], [-9.76, 0.33, 45.21], [-9.76, 4.72, 43.62], [-11.62, 5.8, 40.47], [-9.76, 0.33, 38.88], [-9.76, 4.72, 37.29], [-11.62, 5.9, 34.23], [-9.74, 0.41, 32.68], [-9.76, 4.76, 31.07], [-9.77, 2.48, 52.95], [-7.91, 3.59, 51.37], [-7.91, 1.4, 49.79], [-9.76, 2.51, 46.8], [-7.91, 3.62, 45.21], [-7.9, 1.44, 43.62], [-9.76, 2.51, 40.47], [-7.91, 3.62, 38.88], [-7.9, 1.44, 37.29], [-9.76, 2.59, 34.21], [-7.85, 3.7, 32.7], [-7.77, 1.46, 31.01], [-13.48, 2.48, 52.95], [-11.63, 3.59, 51.37], [-11.62, 1.4, 49.79], [-13.48, 2.51, 46.8], [-11.62, 3.62, 45.21], [-11.62, 1.44, 43.62], [-13.48, 2.51, 40.47], [-11.62, 3.62, 38.88], [-11.62, 1.44, 37.29], [-13.48, 2.59, 34.21], [-11.62, 3.72, 32.7], [-11.62, 1.48, 30.98]], "relaxed_positions_A": [[-11.6, 3.27, 7.63], [-13.93, 4.96, 7.83], [-11.61, 6.56, 7.53], [-13.93, 0.02, 9.95], [-11.61, 1.68, 9.93], [-13.93, 3.27, 9.96], [-11.61, 3.28, 12.27], [-13.93, 4.92, 12.27], [-11.61, 0.0, 12.27], [-13.93, 6.57, 14.59], [-11.61, 1.64, 14.59], [-13.93, 3.28, 14.59], [-11.61, 3.28, 16.91], [-13.93, 4.92, 16.91], [-11.61, 0.0, 16.91], [-13.93, 0.0, 19.24], [-11.61, 1.64, 19.24], [-13.93, 3.28, 19.24], [-11.61, 3.28, 21.56], [-13.93, 4.92, 21.56], [-11.61, 6.57, 21.56], [-13.93, 0.0, 23.88], [-11.61, 1.64, 23.88], [-13.93, 3.28, 23.88], [-11.61, 3.33, 26.15], [-13.93, 5.0, 26.23], [-11.61, 0.01, 26.22], [-13.91, 6.49, 28.75], [-11.61, 1.6, 28.37], [-13.93, 3.15, 28.27], [-6.96, 3.27, 7.63], [-9.28, 4.96, 7.83], [-6.96, 6.56, 7.53], [-9.28, 0.02, 9.95], [-6.97, 1.68, 9.93], [-9.29, 3.27, 9.96], [-6.96, 3.28, 12.27], [-9.28, 4.92, 12.27], [-6.96, 0.0, 12.27], [-9.28, 6.57, 14.59], [-6.96, 1.64, 14.59], [-9.28, 3.28, 14.59], [-6.96, 3.28, 16.91], [-9.28, 4.92, 16.91], [-6.96, 0.0, 16.91], [-9.28, 0.0, 19.24], [-6.96, 1.64, 19.24], [-9.28, 3.28, 19.24], [-6.96, 3.28, 21.56], [-9.28, 4.92, 21.56], [-6.96, 6.57, 21.56], [-9.28, 0.0, 23.88], [-6.96, 1.64, 23.88], [-9.28, 3.28, 23.88], [-6.95, 3.29, 26.18], [-9.28, 5.0, 26.23], [-6.95, 6.54, 26.25], [-9.31, 6.49, 28.74], [-6.96, 1.58, 28.37], [-9.28, 3.15, 28.28], [-2.32, 3.27, 7.63], [-4.64, 4.96, 7.83], [-2.32, 6.56, 7.53], [-4.64, 0.02, 9.95], [-2.32, 1.68, 9.93], [-4.64, 3.27, 9.96], [-2.32, 3.28, 12.27], [-4.64, 4.92, 12.27], [-2.32, 0.0, 12.27], [-4.64, 6.57, 14.59], [-2.32, 1.64, 14.59], [-4.64, 3.28, 14.59], [-2.32, 3.28, 16.91], [-4.64, 4.92, 16.91], [-2.32, 0.0, 16.91], [-4.64, 0.0, 19.24], [-2.32, 1.64, 19.24], [-4.64, 3.28, 19.24], [-2.32, 3.28, 21.56], [-4.64, 4.92, 21.56], [-2.32, 6.57, 21.56], [-4.64, 0.0, 23.88], [-2.32, 1.64, 23.88], [-4.64, 3.28, 23.88], [-2.32, 3.28, 26.18], [-4.64, 4.97, 26.22], [-2.32, 6.5, 26.24], [-4.66, 6.37, 28.8], [-2.32, 1.59, 28.28], [-4.63, 3.12, 28.38], [-16.25, 3.27, 7.63], [-18.57, 4.96, 7.83], [-16.25, 6.56, 7.53], [-18.57, 0.02, 9.95], [-16.25, 1.68, 9.93], [-0.0, 3.27, 9.96], [-16.25, 3.28, 12.27], [0.0, 4.92, 12.27], [-16.25, 0.0, 12.27], [0.0, 6.57, 14.59], [-16.25, 1.64, 14.59], [0.0, 3.28, 14.59], [-16.25, 3.28, 16.91], [0.0, 4.92, 16.91], [-16.25, 0.0, 16.91], [0.0, 0.0, 19.24], [-16.25, 1.64, 19.24], [0.0, 3.28, 19.24], [-16.25, 3.28, 21.56], [0.0, 4.92, 21.56], [-16.25, 6.57, 21.56], [0.0, 0.0, 23.88], [-16.25, 1.64, 23.88], [0.0, 3.28, 23.88], [-16.26, 3.3, 26.18], [-18.57, 4.97, 26.22], [-16.26, 6.54, 26.25], [-18.55, 6.38, 28.79], [-16.25, 1.58, 28.38], [-18.58, 3.12, 28.38], [-15.34, 5.75, 52.99], [-13.49, 0.3, 51.41], [-13.49, 4.68, 49.83], [-15.34, 5.79, 46.84], [-13.48, 0.33, 45.25], [-13.48, 4.71, 43.66], [-15.34, 5.79, 40.51], [-13.48, 0.33, 38.92], [-13.48, 4.71, 37.33], [-15.3, 5.81, 34.3], [-13.49, 0.35, 32.68], [-13.49, 4.71, 31.04], [-0.49, 5.75, 52.99], [-17.2, 0.3, 51.41], [-17.2, 4.68, 49.83], [-0.48, 5.79, 46.84], [-17.2, 0.33, 45.25], [-17.19, 4.71, 43.66], [-0.48, 5.79, 40.51], [-17.2, 0.33, 38.92], [-17.19, 4.71, 37.33], [-0.46, 5.78, 34.41], [-17.21, 0.35, 32.81], [-17.21, 4.8, 31.08], [-17.2, 2.47, 52.99], [-15.35, 3.58, 51.41], [-15.34, 1.39, 49.83], [-17.2, 2.51, 46.84], [-15.34, 3.61, 45.25], [-15.34, 1.43, 43.66], [-17.2, 2.51, 40.51], [-15.34, 3.61, 38.92], [-15.34, 1.43, 37.33], [-17.18, 2.56, 34.31], [-15.38, 3.67, 32.69], [-15.45, 1.42, 31.02], [-4.2, 5.75, 52.99], [-2.35, 0.3, 51.41], [-2.34, 4.68, 49.83], [-4.2, 5.79, 46.84], [-2.34, 0.33, 45.25], [-2.34, 4.71, 43.66], [-4.2, 5.79, 40.51], [-2.34, 0.33, 38.92], [-2.34, 4.71, 37.33], [-4.22, 5.78, 34.41], [-2.34, 0.34, 32.91], [-2.34, 4.82, 31.11], [-2.34, 2.47, 52.99], [-0.49, 3.58, 51.41], [-0.49, 1.39, 49.83], [-2.34, 2.51, 46.84], [-0.48, 3.61, 45.25], [-0.48, 1.43, 43.66], [-2.34, 2.51, 40.51], [-0.48, 3.61, 38.92], [-0.48, 1.43, 37.33], [-2.34, 2.57, 34.37], [-0.51, 3.67, 32.77], [-0.54, 1.45, 31.23], [-7.91, 5.75, 52.99], [-6.06, 0.3, 51.41], [-6.06, 4.68, 49.83], [-7.91, 5.79, 46.84], [-6.05, 0.33, 45.25], [-6.05, 4.71, 43.66], [-7.91, 5.79, 40.51], [-6.05, 0.33, 38.92], [-6.05, 4.71, 37.33], [-7.95, 5.8, 34.31], [-6.04, 0.35, 32.82], [-6.03, 4.81, 31.09], [-6.06, 2.47, 52.99], [-4.21, 3.58, 51.41], [-4.2, 1.39, 49.83], [-6.05, 2.51, 46.84], [-4.2, 3.61, 45.25], [-4.2, 1.43, 43.66], [-6.05, 2.51, 40.51], [-4.2, 3.61, 38.92], [-4.2, 1.43, 37.33], [-6.07, 2.56, 34.31], [-4.17, 3.67, 32.77], [-4.14, 1.45, 31.24], [-11.63, 5.75, 52.99], [-9.78, 0.3, 51.41], [-9.77, 4.68, 49.83], [-11.62, 5.79, 46.84], [-9.77, 0.33, 45.25], [-9.77, 4.71, 43.66], [-11.62, 5.79, 40.51], [-9.77, 0.33, 38.92], [-9.77, 4.71, 37.33], [-11.62, 5.84, 34.25], [-9.75, 0.35, 32.68], [-9.76, 4.72, 31.05], [-9.77, 2.47, 52.99], [-7.92, 3.58, 51.41], [-7.91, 1.39, 49.83], [-9.77, 2.51, 46.84], [-7.91, 3.61, 45.25], [-7.91, 1.43, 43.66], [-9.77, 2.51, 40.51], [-7.91, 3.61, 38.92], [-7.91, 1.43, 37.33], [-9.76, 2.54, 34.21], [-7.86, 3.67, 32.69], [-7.8, 1.43, 31.03], [-13.49, 2.47, 52.99], [-11.63, 3.58, 51.41], [-11.63, 1.39, 49.83], [-13.48, 2.51, 46.84], [-11.62, 3.61, 45.25], [-11.62, 1.43, 43.66], [-13.48, 2.51, 40.51], [-11.62, 3.61, 38.92], [-11.62, 1.43, 37.33], [-13.48, 2.54, 34.21], [-11.62, 3.66, 32.66], [-11.62, 1.41, 30.99]], "largest_force_eV_per_A": 0.028}, "notes_on_the_results": {"warnings": ["In r²SCAN's narrower gaps the two crystals' bands overlap, so charge that passes between them may make the offsets too small."]}, "run_times": ["structure search with the learned potential PET-MAD and D3 (240 atoms): 200 s on 16 vCPUs (AMD EPYC).", "r²SCAN+rVV10 potentials and edges of a bulk crystal in our DFT code, 2 runs (3 atoms): 6 s each on 16 vCPUs (AMD EPYC).", "HSE06 band edges of a bulk crystal in our DFT code, 2 runs (3 atoms): 7 to 9 s each on 16 vCPUs (AMD EPYC).", "r²SCAN+rVV10 relaxation of a slab in our DFT code (240 atoms): 954 s on 60 vCPUs (Intel Xeon).", "r²SCAN+rVV10 single point of a slab in our DFT code (240 atoms): 412 s on 60 vCPUs (Intel Xeon).", "r²SCAN+rVV10 relaxation of a slab in our DFT code, 2 runs (120 atoms): 238 to 476 s each on 16 vCPUs (AMD EPYC, Intel Xeon).", "r²SCAN+rVV10 single point of a slab in our DFT code, 2 runs (120 atoms): 228 to 338 s each on 16 vCPUs (AMD EPYC, Intel Xeon)."]}